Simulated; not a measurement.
{"material": "I4/mmm NbPd₃(101) on Cmcm CaPtO₃(010)", "family": "metals on semiconductors and insulators", "design": {"substrate": "CaPtO3", "film": "NbPd3", "fit": 1}, "method": "One abrupt interface between two stoichiometric slabs in vacuum, at 0 K, with the film strained to the substrate. Indices are on the axes of each space group's standard setting. Each crystal was relaxed beforehand in r²SCAN+rVV10 in VASP. The learned potential PET-MAD ranked its faces and endings, and with D3 chose the arrangement, and but for magnetic metals and some other magnets set the film's thinning and inner displacements and each slab's far face, which DFT holds as they are. r²SCAN+rVV10 in our DFT code (PAW, 480 eV, dipole correction) relaxed up to 6 Å on each side of the interface, and the same atoms of each slab alone, for up to three pairs of endings. The values are those of the pair with the highest work of separation less the cost of its two cuts, which is the potential's less what the bare slabs gain in DFT. Band edges are those of the unstrained bulk crystals in HSE06, plus any spin–orbit shift from r²SCAN in VASP, lined up by the atoms' potentials in each slab's middle, and followed to the interface along any field there.", "check_against_measurements": {"summary": "The barriers were compared with published measurements on 249 pairs, whatever face was measured and with a pair's two barriers related by its measured gap, and were 0.45 eV off for electrons and 0.53 for holes (root mean square), with the largest misses on wide gaps. Their differences between two substrates under one metal beat predicting none, though for electrons only narrowly without the gaps of over 5 eV, but those between two metals on one substrate didn't: they were 0.44 eV off against 0.38, though 70% of those measured at 0.2 eV or more had the right sign. The works were compared with those of 62 pairs, mostly from liquid drops on ceramics or glass and then raised by 28% (the median by which the solid metals' calculated surface energies exceed their liquids' measured surface tensions), and were 0.76 J/m² too high on average, most of all on nitrides, SiC and diamond, and their differences were worse than predicting none (1.04 against 0.54 J/m²). The dipole is unchecked. Where two metals' barriers were calculated to differ by 0.65 eV or more, the measured difference was typically a third of that, so a ranking of metals is the calculation's, and may not hold in real contacts. The 25 electron barriers that were calculated at 0.6 eV or less, with 1.5 eV or more for holes, were 0.5 eV too low on average. About a fifth of the library was added after this comparison: most of its magnets, ordered alloys and semimetals, every crystal of over 24 atoms, and those with Pr, Nd or a noble gas. Eleven electron barriers with those metals, seven of them Cr's, were then 0.77 eV off, or 0.43 without Cr on BN, which was 2.2 eV too low. Three more were stopped unfinished.", "properties": {"electron barrier": {"bar": "missed, with an error in a change of substrate of 0.63 eV, against a bar of 0.40 and 1.31 for predicting no change", "least_change_taken_as_resolved": "0.65 eV"}, "hole barrier": {"bar": "missed, with an error in a change of substrate of 0.80 eV, against a bar of 0.40 and 1.71 for predicting no change", "least_change_taken_as_resolved": "0.8 eV"}}, "failed": {"a barrier's change between two metals on one substrate": "an error of 0.44 eV, against a bar of 0.40 and 0.38 for predicting no change", "work of separation": "an error in a change of 1.04 J/m², against a bar of 0.45 and 0.54 for predicting no change"}}, "known_limit": "Against measurements of liquid metals on crystals with a gap, this method's works of separation did worse than predicting no change. They are those of ideal, clean faces, and can be many times the measured ones, above all on diamond, SiC and nitrides. Our DFT code often warns that a k-mesh, which is shifted off Γ, lacks the crystal's symmetry. For 107 bulk crystals with that warning, the HSE06 gaps were within 0.1 eV of VASP's. Its effect on the slabs is untested.", "warnings": ["Nothing tests how far the two crystals would react in time, or whether this interface could be grown. Other faces, endings or oxygen contents can give very different values."], "caution": "Some of these results are doubtful; see the notes after them.", "substrate": {"formula": "CaPtO3", "space_group": "Cmcm", "lattice_lengths_A": [3.142, 9.849, 7.357], "face": "(010)", "cells_in_the_ending": 1, "outer_planes_before_relaxing": "O, Pt at 1.3 Å, O at 2.1 Å, O at 2.5 Å (the cut goes through a plane of O₂, and leaves it partly filled, with O)", "on_the_relaxed_bare_face": "each element's outermost atom lies at a depth of 0.0 Å for O, 1.2 Å for Pt and 3.6 Å for Ca", "hse06_gap_eV": 3.11, "r2scan_rvv10_gap_without_spin_orbit_coupling_eV": 1.64, "spin_orbit_coupling_included": true, "bare_ionisation_energy_eV": 9.02, "bare_electron_affinity_eV": 5.91}, "film": {"formula": "NbPd3", "space_group": "I4/mmm", "lattice_lengths_A": [3.896, 3.896, 7.995], "face": "(101)", "cells_in_the_ending": 1, "outer_planes_before_relaxing": "Nb, Pd at 0.9 Å, Pd at 1.8 Å, Pd at 2.6 Å", "on_the_relaxed_bare_face": "each element's outermost atom lies at a depth of 0.0 Å for Nb and 0.5 Å for Pd", "note": "The lattice lengths are the unstrained crystal's, and the bare levels the strained film's.", "bare_work_function_eV": 3.58}, "fit": "4 cells of NbPd₃(101) on 3 of CaPtO₃(010), with [010] along [10-1], in 69.3 Å² and 214 atoms; the film is strained by +3.2% and −3.0% in the plane and −0.1% along its normal", "values": {"electron_barrier_eV": 0.58, "hole_barrier_eV": 2.53, "work_of_separation_J_per_m2": 5.72, "shortest_distance_across_A": 1.83, "interface_dipole_eV": -2.91}, "standard_errors": {"electron_barrier_eV": 0.2, "hole_barrier_eV": 0.2, "interface_dipole_eV": 0.2}, "definitions": {"electron_barrier_eV": "The substrate's conduction edge less the Fermi level.", "hole_barrier_eV": "The Fermi level less the substrate's valence edge.", "work_of_separation_J_per_m2": "The energy to part the interface into two relaxed slabs, with the film still strained.", "shortest_distance_across_A": "The shortest distance between an atom of the substrate and one of the film.", "interface_dipole_eV": "How far joining raises the film's levels against the substrate's, from where a common vacuum level puts them.", "standard_errors": "Rough allowances for tied endings, a field in a slab, charge in r²SCAN's bands or a semimetal's gap on the k-mesh. They aren't statistical, and leave out the method's own error."}, "search": ["the learned potential PET-MAD, with D3's dispersion, relaxed 96 placings of 9 pairs of endings, and has a work of separation of 6.11 J/m² for this one", "CaPtO₃ ends, before relaxing and in one cell of its face, in O, Pt at 1.3 Å, O at 2.1 Å, O at 2.5 Å (the cut goes through a plane of O₂, and leaves it partly filled, with O)", "NbPd₃ ends, before relaxing and in one cell of its face, in Nb, Pd at 0.9 Å, Pd at 1.8 Å, Pd at 2.6 Å"], "other_endings": ["in the same DFT with CaPtO₃ ending in Ca, O₂ at 1.2 Å, O at 1.6 Å, Pt₂ at 2.5 Å (the cut goes through a plane of Ca₂, and leaves it partly filled, with Ca), which ranks 1.20 J/m² behind: electron barrier 2.00 eV, hole barrier 1.11 eV, dipole +1.00 eV and work of separation 4.57 J/m², with a bare ionisation energy of 3.68 eV for CaPtO₃ and Nb–O nearest across (its joined cell's furthest atom, of Nb, moved 2.98 Å; less sure, for a field in a slab, states deep in a bare slab's gap, a rearranged joined cell and the start of a reaction or of mixing)"], "bonding": "shortest distance across 1.83 Å (Nb–O, the film's atom first); contacts within 1.17 times their covalent radii and 0.7 Å of both atoms' shortest: Nb–O 13.0 per nm² at 1.83–2.19 Å, Pd–O 2.9 per nm² at 2.16–2.38 Å, Nb–Pt 1.4 per nm² at 2.44 Å, Pd–Pt 5.8 per nm² at 2.74–2.92 Å", "structure": {"cell_A": [[3.142, 7.357, 0.0], [-9.426, 0.0, 0.0], [0.0, 0.0, 53.76]], "symbols": "O Pt O O Ca Ca O O O Pt Pt O O O Ca Ca O O O Pt Pt O O O Ca Ca O O O Pt Pt O O O Ca Ca O O O Pt Pt O O O Ca Ca O O Pt O O Pt O O Ca Ca O O O Pt Pt O O O Ca Ca O O O Pt Pt O O O Ca Ca O O O Pt Pt O O O Ca Ca O O O Pt Pt O O O Ca Ca O O Pt O O Pt O O Ca Ca O O O Pt Pt O O O Ca Ca O O O Pt Pt O O O Ca Ca O O O Pt Pt O O O Ca Ca O O O Pt Pt O O O Ca Ca O O Pt O Pd Pd Pd Nb Pd Pd Pd Nb Pd Pd Pd Nb Pd Pd Pd Nb Pd Pd Pd Nb Pd Pd Pd Nb Pd Pd Pd Nb Pd Pd Pd Nb Pd Pd Pd Nb Pd Pd Pd Nb Pd Pd Pd Nb Pd Pd Pd Nb Pd Pd Pd Nb Pd Pd Pd Nb Pd Pd Pd Nb Pd Pd Pd Nb", "substrate_atoms": 150, "positions_from_the_learned_potential_A": [[-3.14, 3.96, 6.96], [-4.71, 3.8, 8.11], [-4.71, 5.51, 9.06], [-6.28, 3.21, 9.38], [-4.71, 2.01, 10.62], [-6.28, 5.41, 10.59], [-4.71, 7.07, 11.7], [-4.71, 4.04, 11.82], [-6.29, 1.84, 12.22], [-6.28, 3.68, 13.06], [-6.28, 0.0, 13.02], [-6.28, 5.52, 13.85], [-4.71, 0.35, 14.3], [-4.71, 3.33, 14.3], [-3.14, 1.84, 15.48], [-4.71, 5.52, 15.51], [-6.28, 7.01, 16.69], [-6.28, 4.03, 16.69], [-4.71, 1.84, 17.14], [-4.71, 3.68, 17.96], [-4.71, 0.0, 17.96], [-4.71, 5.52, 18.78], [-6.28, 0.35, 19.23], [-6.28, 3.33, 19.23], [-4.71, 1.84, 20.41], [-6.28, 5.52, 20.43], [-4.71, 7.01, 21.61], [-4.71, 4.03, 21.61], [-6.28, 1.84, 22.06], [-6.28, 3.68, 22.88], [-6.28, 0.0, 22.88], [-6.28, 5.52, 23.7], [-4.71, 0.35, 24.15], [-4.71, 3.33, 24.15], [-3.14, 1.84, 25.33], [-4.71, 5.52, 25.36], [-6.28, 7.01, 26.54], [-6.28, 4.03, 26.54], [-4.71, 1.84, 26.99], [-4.71, 3.71, 27.82], [-1.57, 7.35, 27.78], [-4.7, 5.53, 28.7], [-3.16, 0.33, 29.06], [-3.14, 3.38, 29.14], [-4.74, 1.9, 30.0], [-6.27, 5.71, 30.39], [-4.64, 7.22, 31.43], [-3.11, 4.74, 32.63], [-6.44, 1.02, 32.36], [-4.64, 2.02, 32.46], [0.0, 3.96, 6.96], [-1.57, 3.8, 8.11], [-1.57, 5.51, 9.06], [-3.14, 3.21, 9.38], [-1.57, 2.01, 10.62], [-3.14, 5.41, 10.59], [-1.57, 7.07, 11.7], [-1.57, 4.04, 11.82], [-3.14, 1.84, 12.22], [-3.14, 3.68, 13.06], [-3.14, 0.0, 13.02], [-3.14, 5.52, 13.85], [-1.57, 0.35, 14.3], [-1.57, 3.33, 14.3], [-0.0, 1.84, 15.48], [-1.57, 5.52, 15.51], [-3.14, 7.01, 16.69], [-3.14, 4.03, 16.69], [-1.57, 1.84, 17.14], [-1.57, 3.68, 17.96], [-1.57, 0.0, 17.96], [-1.57, 5.52, 18.78], [-3.14, 0.35, 19.23], [-3.14, 3.33, 19.23], [-1.57, 1.84, 20.41], [-3.14, 5.52, 20.43], [-1.57, 7.01, 21.61], [-1.57, 4.03, 21.61], [-3.14, 1.84, 22.06], [-3.14, 3.68, 22.88], [-3.14, 0.0, 22.88], [-3.14, 5.52, 23.7], [-1.57, 0.35, 24.15], [-1.57, 3.33, 24.15], [-0.0, 1.84, 25.33], [-1.57, 5.52, 25.36], [-3.14, 7.01, 26.54], [-3.14, 4.03, 26.54], [-1.57, 1.84, 26.99], [-1.58, 3.7, 27.8], [1.57, 7.33, 27.78], [-1.58, 5.52, 28.67], [-0.0, 0.35, 29.06], [-0.03, 3.32, 29.06], [-1.57, 1.77, 29.93], [-3.13, 5.73, 30.36], [-1.25, 6.27, 31.97], [1.03, 3.61, 31.49], [-3.25, 0.57, 32.1], [-2.13, 2.27, 32.02], [-6.28, 3.96, 6.96], [1.57, 3.8, 8.11], [1.57, 5.51, 9.06], [0.0, 3.21, 9.38], [-7.86, 2.01, 10.62], [0.0, 5.41, 10.59], [1.57, 7.07, 11.7], [1.57, 4.04, 11.82], [-0.0, 1.84, 12.22], [0.0, 3.68, 13.06], [-0.0, 0.0, 13.02], [-0.0, 5.52, 13.85], [-7.86, 0.35, 14.3], [-7.86, 3.33, 14.3], [-6.28, 1.84, 15.48], [1.57, 5.52, 15.51], [0.0, 7.01, 16.69], [0.0, 4.03, 16.69], [-7.86, 1.84, 17.14], [1.57, 3.68, 17.96], [-7.86, 0.0, 17.96], [1.57, 5.52, 18.78], [-0.0, 0.35, 19.23], [-0.0, 3.33, 19.23], [-7.86, 1.84, 20.41], [0.0, 5.52, 20.43], [1.57, 7.01, 21.61], [1.57, 4.03, 21.61], [-0.0, 1.84, 22.06], [-0.0, 3.68, 22.88], [0.0, 0.0, 22.88], [-0.0, 5.52, 23.7], [-7.86, 0.35, 24.15], [-7.86, 3.33, 24.15], [-6.28, 1.84, 25.33], [1.57, 5.52, 25.36], [-0.0, 7.01, 26.54], [-0.0, 4.03, 26.54], [-7.86, 1.84, 26.99], [-7.85, 3.69, 27.8], [-4.71, 7.34, 27.79], [1.63, 5.52, 28.64], [-6.25, 0.37, 29.06], [-6.28, 3.38, 29.14], [-7.89, 1.8, 30.02], [0.07, 5.39, 30.23], [1.47, 6.86, 31.46], [-6.12, 4.54, 32.59], [-0.53, 0.46, 32.86], [0.33, 2.06, 33.76], [-6.95, 4.07, 46.8], [-4.58, 2.94, 46.06], [-6.92, 1.84, 45.17], [-4.59, 0.75, 44.43], [-5.41, 3.35, 43.43], [-7.76, 2.24, 42.59], [-5.42, 1.14, 41.74], [-6.23, 3.73, 40.86], [-3.89, 2.64, 39.99], [-6.27, 1.53, 39.14], [-7.09, 4.12, 38.23], [-4.75, 3.0, 37.47], [-7.08, 1.89, 36.55], [-4.73, 0.72, 35.51], [-5.4, 3.26, 34.98], [-6.11, 5.77, 33.99], [-2.24, 4.07, 46.8], [0.14, 2.94, 46.06], [-2.21, 1.84, 45.17], [0.12, 0.75, 44.43], [-0.7, 3.35, 43.43], [-3.05, 2.24, 42.59], [-0.71, 1.14, 41.74], [-1.52, 3.73, 40.86], [0.82, 2.64, 39.99], [-1.56, 1.55, 39.08], [-2.34, 4.12, 38.27], [-0.02, 3.0, 37.39], [-2.47, 1.96, 36.42], [-0.08, 0.84, 35.71], [-0.88, 3.54, 34.74], [-1.76, 5.95, 33.84], [-8.52, 0.4, 46.8], [-3.01, 6.62, 46.06], [-5.35, 5.52, 45.17], [-3.02, 4.43, 44.43], [-3.84, 7.03, 43.43], [-6.19, 5.92, 42.59], [-3.85, 4.82, 41.74], [-7.8, 0.05, 40.86], [-2.32, 6.32, 39.99], [-4.69, 5.2, 39.15], [-8.63, 0.43, 38.28], [-3.13, 6.74, 37.35], [-5.51, 5.61, 36.57], [-3.18, 4.54, 35.72], [-3.97, 7.06, 34.77], [-7.68, 3.1, 33.08], [-3.81, 0.4, 46.8], [1.71, 6.62, 46.06], [-0.64, 5.52, 45.17], [1.69, 4.43, 44.43], [0.87, 7.03, 43.43], [-1.48, 5.92, 42.59], [0.86, 4.82, 41.74], [-3.09, 0.05, 40.86], [2.39, 6.32, 39.99], [0.02, 5.22, 39.13], [-3.92, 0.43, 38.23], [1.57, 6.73, 37.33], [-0.76, 5.6, 36.5], [1.57, 4.45, 35.53], [0.77, 6.96, 34.71], [-3.2, 3.1, 33.43]], "relaxed_positions_A": [[-3.14, 3.96, 6.96], [-4.71, 3.8, 8.11], [-4.71, 5.51, 9.06], [-6.28, 3.21, 9.38], [-4.71, 2.01, 10.62], [-6.28, 5.41, 10.59], [-4.71, 7.07, 11.7], [-4.71, 4.04, 11.82], [-6.29, 1.84, 12.22], [-6.28, 3.68, 13.06], [-6.28, 0.0, 13.02], [-6.28, 5.52, 13.85], [-4.71, 0.35, 14.3], [-4.71, 3.33, 14.3], [-3.14, 1.84, 15.48], [-4.71, 5.52, 15.51], [-6.28, 7.01, 16.69], [-6.28, 4.03, 16.69], [-4.71, 1.84, 17.14], [-4.71, 3.68, 17.96], [-4.71, 0.0, 17.96], [-4.71, 5.52, 18.78], [-6.28, 0.35, 19.23], [-6.28, 3.33, 19.23], [-4.71, 1.84, 20.41], [-6.28, 5.52, 20.43], [-4.71, 7.01, 21.61], [-4.71, 4.03, 21.61], [-6.28, 1.84, 22.06], [-6.28, 3.68, 22.88], [-6.28, 0.0, 22.88], [-6.28, 5.52, 23.7], [-4.71, 0.35, 24.15], [-4.71, 3.33, 24.15], [-3.14, 1.84, 25.33], [-4.71, 5.52, 25.36], [-6.28, 7.01, 26.54], [-6.28, 4.03, 26.54], [-4.71, 1.84, 26.99], [-4.71, 3.71, 27.83], [-1.56, 7.35, 27.79], [-4.69, 5.53, 28.69], [-3.17, 0.34, 29.06], [-3.15, 3.36, 29.16], [-4.75, 1.92, 30.08], [-6.25, 5.7, 30.43], [-4.62, 7.22, 31.4], [-3.05, 4.76, 32.59], [-6.43, 1.02, 32.41], [-4.62, 2.01, 32.45], [0.0, 3.96, 6.96], [-1.57, 3.8, 8.11], [-1.57, 5.51, 9.06], [-3.14, 3.21, 9.38], [-1.57, 2.01, 10.62], [-3.14, 5.41, 10.59], [-1.57, 7.07, 11.7], [-1.57, 4.04, 11.82], [-3.14, 1.84, 12.22], [-3.14, 3.68, 13.06], [-3.14, 0.0, 13.02], [-3.14, 5.52, 13.85], [-1.57, 0.35, 14.3], [-1.57, 3.33, 14.3], [0.0, 1.84, 15.48], [-1.57, 5.52, 15.51], [-3.14, 7.01, 16.69], [-3.14, 4.03, 16.69], [-1.57, 1.84, 17.14], [-1.57, 3.68, 17.96], [-1.57, 0.0, 17.96], [-1.57, 5.52, 18.78], [-3.14, 0.35, 19.23], [-3.14, 3.33, 19.23], [-1.57, 1.84, 20.41], [-3.14, 5.52, 20.43], [-1.57, 7.01, 21.61], [-1.57, 4.03, 21.61], [-3.14, 1.84, 22.06], [-3.14, 3.68, 22.88], [-3.14, 0.0, 22.88], [-3.14, 5.52, 23.7], [-1.57, 0.35, 24.15], [-1.57, 3.33, 24.15], [0.0, 1.84, 25.33], [-1.57, 5.52, 25.36], [-3.14, 7.01, 26.54], [-3.14, 4.03, 26.54], [-1.57, 1.84, 26.99], [-1.59, 3.7, 27.8], [1.57, 7.34, 27.79], [-1.58, 5.53, 28.66], [-0.01, 0.35, 29.05], [-0.05, 3.31, 29.07], [-1.57, 1.76, 29.99], [-3.12, 5.76, 30.4], [-1.28, 6.3, 31.94], [1.07, 3.68, 31.48], [-3.24, 0.57, 32.1], [-2.13, 2.25, 32.07], [-6.28, 3.96, 6.96], [1.57, 3.8, 8.11], [1.57, 5.51, 9.06], [0.0, 3.21, 9.38], [-7.86, 2.01, 10.62], [0.0, 5.41, 10.59], [1.57, 7.07, 11.7], [1.57, 4.04, 11.82], [-0.0, 1.84, 12.22], [0.0, 3.68, 13.06], [-0.0, 0.0, 13.02], [0.0, 5.52, 13.85], [-7.86, 0.35, 14.3], [-7.86, 3.33, 14.3], [-6.28, 1.84, 15.48], [1.57, 5.52, 15.51], [0.0, 7.01, 16.69], [0.0, 4.03, 16.69], [-7.86, 1.84, 17.14], [1.57, 3.68, 17.96], [-7.86, 0.0, 17.96], [1.57, 5.52, 18.78], [0.0, 0.35, 19.23], [0.0, 3.33, 19.23], [-7.86, 1.84, 20.41], [0.0, 5.52, 20.43], [1.57, 7.01, 21.61], [1.57, 4.03, 21.61], [0.0, 1.84, 22.06], [0.0, 3.68, 22.88], [0.0, 0.0, 22.88], [0.0, 5.52, 23.7], [-7.86, 0.35, 24.15], [-7.86, 3.33, 24.15], [-6.28, 1.84, 25.33], [1.57, 5.52, 25.36], [0.0, 7.01, 26.54], [0.0, 4.03, 26.54], [-7.86, 1.84, 26.99], [-7.85, 3.69, 27.81], [-4.7, 7.35, 27.8], [1.62, 5.52, 28.64], [-6.23, 0.39, 29.07], [-6.26, 3.37, 29.15], [-7.89, 1.8, 30.09], [0.07, 5.37, 30.26], [1.47, 6.84, 31.45], [-6.05, 4.48, 32.56], [-0.53, 0.4, 32.87], [0.33, 2.02, 33.67], [-6.97, 4.06, 46.79], [-4.59, 2.93, 46.04], [-6.94, 1.83, 45.16], [-4.61, 0.74, 44.41], [-5.43, 3.34, 43.41], [-7.78, 2.23, 42.57], [-5.44, 1.13, 41.72], [-6.25, 3.72, 40.85], [-3.91, 2.63, 39.98], [-6.27, 1.52, 39.12], [-7.08, 4.1, 38.23], [-4.74, 2.97, 37.45], [-7.09, 1.87, 36.52], [-4.75, 0.68, 35.5], [-5.42, 3.23, 34.92], [-6.11, 5.71, 33.99], [-2.26, 4.06, 46.79], [0.12, 2.93, 46.04], [-2.23, 1.83, 45.16], [0.1, 0.74, 44.41], [-0.71, 3.34, 43.41], [-3.07, 2.23, 42.57], [-0.73, 1.13, 41.72], [-1.53, 3.72, 40.85], [0.8, 2.63, 39.98], [-1.57, 1.52, 39.07], [-2.34, 4.09, 38.25], [-0.02, 2.97, 37.37], [-2.46, 1.93, 36.4], [-0.08, 0.8, 35.67], [-0.87, 3.51, 34.68], [-1.74, 5.93, 33.82], [-8.54, 0.38, 46.79], [-3.02, 6.61, 46.04], [-5.37, 5.51, 45.16], [-3.04, 4.42, 44.41], [-3.86, 7.02, 43.41], [-6.21, 5.91, 42.57], [-3.87, 4.81, 41.72], [-7.82, 0.04, 40.85], [-2.34, 6.31, 39.98], [-4.69, 5.18, 39.13], [-8.62, 0.39, 38.26], [-3.11, 6.72, 37.34], [-5.51, 5.57, 36.57], [-3.18, 4.5, 35.69], [-3.98, 7.02, 34.77], [-7.7, 3.14, 33.1], [-3.83, 0.38, 46.79], [1.69, 6.61, 46.04], [-0.65, 5.51, 45.16], [1.67, 4.42, 44.41], [0.86, 7.02, 43.41], [-1.5, 5.91, 42.57], [0.84, 4.81, 41.72], [-3.1, 0.04, 40.85], [2.37, 6.31, 39.98], [0.01, 5.2, 39.12], [-3.92, 0.4, 38.21], [1.57, 6.72, 37.31], [-0.76, 5.55, 36.49], [1.58, 4.43, 35.54], [0.75, 6.91, 34.7], [-3.24, 3.15, 33.44]], "largest_force_eV_per_A": 0.043}, "notes_on_the_results": {"warnings": ["Alone, the slab of CaPtO₃ has states deep in its gap, as a face that isn't fully reconstructed does. Its bare levels, the dipole and the work may therefore be far from a real surface's, and so may the line-up where the crystals hardly bond.", "The Fermi level has reached r²SCAN's own conduction band, whose carriers hold it back, so the barriers are less sure. The edges are read just behind the relaxed atoms.", "The joined cell has rearranged, moving an atom of O in CaPtO₃ by 3.0 Å, and another search could end elsewhere.", "The crystals have begun to react or mix, and the values include that. These atoms have lost at least half of their shortest bonds to their own crystal, and are bonded to the other: 1 O of CaPtO₃ (from Ca to Nb), 1 Pt of CaPtO₃ (from O to Nb), 3 O of CaPtO₃ (from Pt to Nb) and 1 Nb of NbPd₃ (from Pd to O)."]}, "run_times": ["structure search with the learned potential PET-MAD and D3 (214 atoms): 1,183 s on 16 vCPUs (AMD EPYC).", "r²SCAN+rVV10 potentials and edges of a bulk crystal in our DFT code (10 atoms): 5 s on 16 vCPUs (AMD EPYC).", "HSE06 band edges of a bulk crystal in our DFT code (10 atoms): 6 s on 16 vCPUs (AMD EPYC).", "r²SCAN+rVV10 relaxation of a slab in our DFT code, 6 runs (64 to 214 atoms): 102 to 3,963 s each on 16 vCPUs (Intel Xeon).", "r²SCAN+rVV10 single point of a slab in our DFT code, 2 runs (214 atoms): 560 to 689 s each on 60 vCPUs (Intel Xeon).", "r²SCAN+rVV10 single point of a slab in our DFT code, 3 runs (64 to 150 atoms): 180 to 606 s each on 16 vCPUs (Intel Xeon)."]}